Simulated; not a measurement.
{"title": "Ordered monolayers of R–NH₂ (R = butyl) on bare Re(0001)", "method": "Plane-wave PAW DFT in VASP 6.6.1, at 0 K with no vibrations. rev-vdW-DF2 relaxed the structures, and r²SCAN+rVV10, optB88-vdW and BEEF-vdW are single points on those. The three vdW-DFs use VASP's recommended PAW datasets at 500 eV, and r²SCAN+rVV10 harder ones at 600 eV. The single points have real-space projectors, a dipole correction and on a metal a finer mesh of k-points than the relaxations. Smearing is Gaussian, of 0.15 eV on a metal and otherwise 0.03, and energies are extrapolated to none. At each density, rigid molecules with extended chains were packed from random starts, the learned potential PET-MAD-S with D3 relaxed and varied the best of those, and DFT relaxed the lowest few. The free molecule is the lowest of up to four conformers, with its chain extended.", "known_errors": "This kind of calculation missed our marks against measured monolayers, each of which was compared at its measured density, or else at the one with the lowest energy per molecule. For 33 layers the change of work function was off by 0.5 to 0.6 eV (69 to 87%, by the functional), mostly too negative, which is about as poor as guessing one value. Only 8 of those were measured from a clean face, and there rev-vdW-DF2 was off by 0.4 eV (56%). The tilts of 22 were off by 23° (109%), mostly too large. The thicknesses of 13 were off by 18%, and the densities of 18 by 19%, both mostly too small. The energies are unchecked. A second, harder search of 55 random layers found a packing over 0.1 eV lower for 3 of them, by up to 0.3 eV (16%). It moved their changes of work function, which depend strongly on the packing, by about 0.14 eV (12%) on average, and by up to 1.6 eV. Finer k-points moved 16 layers' energies by at most 0.02 eV (0.3% on average). The layer is a perfect crystal with at most three molecules in its cell, on a flat face. So small a cell can space the heads unevenly, which overstates a layer's crowding. A real layer has disordered chains, domains and pinholes, and may rebuild the face, as thiolates do on Cu, Ag and Au by binding adatoms. The search started from the stated form of the head, with acidic protons free to move, so another form may be lower. No barrier to forming the layer, or to its falling apart, was calculated. The energies leave out the entropy that a gas loses on binding, and any solvent, so they don't by themselves say which density forms. ", "face": {"name": "bare Re(0001)", "made": "The slab was cut from the bulk crystal, with 4 atomic layers. The lowest 2 are held at the bulk's places. It keeps the lattice constants of r²SCAN+rVV10, and was relaxed again in each layer's own cell."}, "molecule": {"formula": "C₄H₁₁N", "smiles": "NCCCC", "R": "butyl"}, "equation": "R–NH₂ → RNH₂*", "notation": "* marks what is on the face, and a negative energy is downhill from the clean face and the gas. A tilt is from the face's normal, and the thickness runs from the clean face's highest atom to each molecule's highest, both other than H, and is averaged over the cell's molecules. The change of work function is that of the vacuum level over the face, against that under the slab.", "layers": [{"molecules_per_nm²": 5.08, "area_per_molecule_Å²": 19.7, "molecules_in_the_cell": 1, "k_points": "10×10", "energy_of_the_equation_per_molecule_eV": {"rev-vdW-DF2": -1.2, "r²SCAN+rVV10": -1.27, "optB88-vdW": -1.3, "BEEF-vdW": -0.78}, "energy_per_area_in_rev-vdW-DF2_eV_per_nm²": -6.1, "change_of_work_function_eV": {"rev-vdW-DF2": -3.05, "r²SCAN+rVV10": -3.2, "optB88-vdW": -3.05, "BEEF-vdW": -3.01}, "work_function_of_the_clean_slab_eV": {"rev-vdW-DF2": 5.26, "r²SCAN+rVV10": 5.16, "optB88-vdW": 5.25, "BEEF-vdW": 5.22}, "tilt_of_each_tail_degrees": [22], "thickness_Å": 6.9, "gauche_bonds_within_the_cell's_tails": 0, "each_molecule's_bonds_to_the_face_Å": ["N–Re 2.32"], "packings_relaxed_with_the_potential": 53, "DFT's_other_packings_above_it_eV_per_molecule": [0.01, 0.15]}, {"molecules_per_nm²": 4.36, "area_per_molecule_Å²": 22.9, "molecules_in_the_cell": 2, "k_points": "4×9", "energy_of_the_equation_per_molecule_eV": {"rev-vdW-DF2": -1.24, "r²SCAN+rVV10": -1.31, "optB88-vdW": -1.33, "BEEF-vdW": -0.87}, "energy_per_area_in_rev-vdW-DF2_eV_per_nm²": -5.4, "change_of_work_function_eV": {"rev-vdW-DF2": -2.8, "r²SCAN+rVV10": -2.93, "optB88-vdW": -2.79, "BEEF-vdW": -2.74}, "work_function_of_the_clean_slab_eV": {"rev-vdW-DF2": 5.28, "r²SCAN+rVV10": 5.17, "optB88-vdW": 5.26, "BEEF-vdW": 5.23}, "tilt_of_each_tail_degrees": [21, 18], "thickness_Å": 7.0, "gauche_bonds_within_the_cell's_tails": 0, "each_molecule's_bonds_to_the_face_Å": ["N–Re 2.30", "N–Re 2.31"], "packings_relaxed_with_the_potential": 80, "DFT's_other_packings_above_it_eV_per_molecule": [0.01, 0.07]}, {"molecules_per_nm²": 3.81, "area_per_molecule_Å²": 26.2, "molecules_in_the_cell": 1, "k_points": "9×9", "energy_of_the_equation_per_molecule_eV": {"rev-vdW-DF2": -1.34, "r²SCAN+rVV10": -1.44, "optB88-vdW": -1.43, "BEEF-vdW": -0.89}, "energy_per_area_in_rev-vdW-DF2_eV_per_nm²": -5.1, "change_of_work_function_eV": {"rev-vdW-DF2": -2.68, "r²SCAN+rVV10": -2.79, "optB88-vdW": -2.67, "BEEF-vdW": -2.63}, "work_function_of_the_clean_slab_eV": {"rev-vdW-DF2": 5.29, "r²SCAN+rVV10": 5.19, "optB88-vdW": 5.26, "BEEF-vdW": 5.24}, "tilt_of_each_tail_degrees": [54], "thickness_Å": 5.5, "gauche_bonds_within_the_cell's_tails": 0, "each_molecule's_bonds_to_the_face_Å": ["N–Re 2.29"], "packings_relaxed_with_the_potential": 62, "DFT's_other_packings_above_it_eV_per_molecule": [0.02, 0.04]}], "between_the_densities": {"molecules_per_nm²_with_the_lowest_energy_per_molecule": {"rev-vdW-DF2": 3.81, "r²SCAN+rVV10": 3.81, "optB88-vdW": 3.81, "BEEF-vdW": 3.81}, "one_density_is_within_0.05_eV_of_the_lowest_in_every_method": true, "energy_of_each_added_molecule_eV": {"from 3.81 to 4.36 per nm²": {"rev-vdW-DF2": -0.6, "r²SCAN+rVV10": -0.4, "optB88-vdW": -0.6, "BEEF-vdW": -0.8}, "from 4.36 to 5.08 per nm²": {"rev-vdW-DF2": -0.9, "r²SCAN+rVV10": -1.0, "optB88-vdW": -1.2, "BEEF-vdW": -0.2}}, "note": "An added molecule's energy is a small difference between two layers, which magnifies their errors several times."}, "structure_of_one_layer": {"molecules_per_nm²": 5.08, "cell_Å": [[-0.0, 4.766, 0.0], [-4.127, -2.383, 0.0], [0.0, 0.0, 36.0]], "atoms_Å": ["Re 0.00 1.59 1.00 held", "Re -2.75 -1.59 3.23 held", "Re -0.02 1.59 5.54", "Re -2.75 3.18 7.62", "Re -2.75 1.59 1.00 held", "Re -1.38 0.79 3.23 held", "Re -2.75 1.59 5.53", "Re -1.39 0.80 7.72", "Re -1.38 -0.79 1.00 held", "Re 0.00 3.18 3.23 held", "Re -1.38 3.99 5.54", "Re -4.13 0.80 7.62", "N -1.27 0.77 10.04", "C -2.28 0.07 10.85", "C -1.93 -0.08 12.33", "C -2.98 -0.89 13.09", "C -2.63 -1.12 14.55", "H -0.35 0.34 10.15", "H -1.19 1.76 10.30", "H -2.42 -0.92 10.38", "H -3.24 0.61 10.71", "H -0.95 -0.59 12.42", "H -1.81 0.91 12.80", "H -3.11 -1.86 12.58", "H -3.96 -0.37 13.01", "H -1.67 -1.65 14.66", "H -2.54 -0.16 15.10", "H -3.40 -1.72 15.06"]}, "run_times": ["rev-vdW-DF2 relaxation of a molecule in VASP, with the learned potential PET-MAD-S choosing the steps, 2 runs (16 atoms): 189 to 276 s each on 32 vCPUs (AMD EPYC).", "single points of a molecule in VASP, in rev-vdW-DF2, optB88-vdW, BEEF-vdW (16 atoms): 224 s on 32 vCPUs (AMD EPYC).", "single points of a molecule in VASP, in r²SCAN+rVV10 (16 atoms): 197 s on 32 vCPUs (Intel Xeon).", "search over packings with the learned potential PET-MAD-S and D3, 2 runs (28 to 32 atoms): 133 to 149 s each on 16 vCPUs (AMD EPYC).", "rev-vdW-DF2 relaxation in VASP, with the learned potential PET-MAD-S choosing the steps, 14 runs (12 to 32 atoms): 391 to 2,834 s each on 16 vCPUs (AMD EPYC, Intel Xeon).", "single points in VASP, in rev-vdW-DF2, optB88-vdW, BEEF-vdW, 8 runs (12 to 32 atoms): 1,670 to 4,314 s each on 16 vCPUs (AMD EPYC, Intel Xeon).", "single points in VASP, in r²SCAN+rVV10, 6 runs (12 to 60 atoms): 2,110 to 3,300 s each on 32 vCPUs (AMD EPYC, Intel Xeon).", "single points in VASP, in rev-vdW-DF2, with spin, 2 runs (28 to 32 atoms): 646 to 709 s each on 16 vCPUs (AMD EPYC).", "search over packings with the learned potential PET-MAD-S and D3 (60 atoms): 305 s on 32 vCPUs (AMD EPYC).", "rev-vdW-DF2 relaxation in VASP, with the learned potential PET-MAD-S choosing the steps, 3 runs (60 atoms): 1,656 to 3,219 s each on 32 vCPUs (AMD EPYC, Intel Xeon).", "single points in VASP, in rev-vdW-DF2, optB88-vdW, BEEF-vdW, 2 runs (60 atoms): 3,792 to 4,367 s each on 32 vCPUs (AMD EPYC).", "single points in VASP, in rev-vdW-DF2, with spin (60 atoms): 1,586 s on 32 vCPUs (AMD EPYC)."]}